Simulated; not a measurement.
{"series": "Adsorption of OHx on TiN(111), with a full layer of O in the places of the next N", "what_changes": "the number of H", "about": "These values are gathered from the members' own records, and the series may have further members that aren't given here. A pair of members is compared in the methods that have both. The methods disagree on it if two put it in opposite orders, each by more than any stated margin, and it's otherwise too close to tell if one is within that margin. Signs are counted likewise. A percentage is null where the mean size is within the margin. Agreement between methods doesn't show that they're right.", "quantities": [{"quantity": "adsorption energy, in eV", "methods_and_checks": ["Plane-wave PAW DFT, with one adsorbate in a periodic slab's cell. A learned potential proposed the poses, r²SCAN+rVV10 relaxed the best, and the other functionals took its lowest structure, which they relaxed again on metals and left as it was elsewhere, so another form may be lower in them. Each value is for the lowest structure found in which the adsorbate stays whole, counted from the clean slab and the free adsorbate, and is negative for binding. A member that reacted in every start, or in effect in its lowest structure, is missing. Reactions weren't searched for and no barrier was calculated, so a member with no remark on a lower product may be only metastable too. Members can also differ in their cell, as each one's coverage shows, and unlike surfaces in their slab's thickness and in how fully they're ended."], "members": [{"member": "O", "note": "1.1 per nm²; O bonded to the surface's Ti at 1.60 Å, with 3 Ti–N bonds of the slab opened; its class is unchecked against measurements", "r²SCAN+rVV10": -5.4, "rev-vdW-DF2": -5.45, "vdW-DF2": -6.13, "RPBE": -5.44}, {"member": "OH", "note": "1.1 per nm²; O bonded to the surface's Ti at 1.78 Å, with 3 Ti–N bonds of the slab opened; its class is unchecked against measurements", "r²SCAN+rVV10": -3.87, "rev-vdW-DF2": -3.87, "vdW-DF2": -4.42, "RPBE": -3.78}, {"member": "H2O", "note": "1.1 per nm²; O bonded to the surface's Ti at 2.30 Å; its class is unchecked against measurements; its own record has a doubt", "r²SCAN+rVV10": -0.28, "rev-vdW-DF2": -0.18, "vdW-DF2": -0.65, "RPBE": 0.08}], "agreement": {"margin": 0.05, "all methods": {"on_each_member's_sign": {"agree": 2, "disagree": 1}, "on_each_pair's_order": {"agree": 3, "disagree": 0}}, "rev-vdW-DF2 against r²SCAN+rVV10": {"on_each_member's_sign": {"agree": 3, "disagree": 0}, "on_each_pair's_order": {"agree": 3, "disagree": 0}, "mean_difference": 0.0167, "mean_absolute_difference_as_percent_of_the_mean_size": 1.6, "mean_absolute_difference_in_changes_between_members_as_percent_of_their_mean_size": 2.9}, "vdW-DF2 against r²SCAN+rVV10": {"on_each_member's_sign": {"agree": 3, "disagree": 0}, "on_each_pair's_order": {"agree": 3, "disagree": 0}, "mean_difference": -0.55, "mean_absolute_difference_as_percent_of_the_mean_size": 17.3, "mean_absolute_difference_in_changes_between_members_as_percent_of_their_mean_size": 7.0}, "RPBE against r²SCAN+rVV10": {"on_each_member's_sign": {"agree": 2, "disagree": 1}, "on_each_pair's_order": {"agree": 3, "disagree": 0}, "mean_difference": 0.137, "mean_absolute_difference_as_percent_of_the_mean_size": 5.1, "mean_absolute_difference_in_changes_between_members_as_percent_of_their_mean_size": 7.8}}}]}